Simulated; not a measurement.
{"material": "amorphous Ge₃₆Se₆₄", "family": "chalcogenide glasses", "design": {"Ge": 36, "As": 0, "Sb": 0, "Si": 0, "Ga": 0, "chalcogens": {"Se": 100}}, "nominal_atomic_percent": {"Ge": 36, "Se": 64.0}, "method": "One small cell of this glass, which a learned potential quenched from the melt. r²SCAN-D3 in the DFT code relaxed the atoms without spin, in a cell whose volume the potential had set, and HSE06 was run on the result. A gap lies between a cell's highest filled and lowest empty levels at Γ. The gap without tail states leaves about four orbitals per hundred atoms out of each band. The formation energy is from the elements' crystals, with no correction. The quench is many orders of magnitude faster than any real melt's, and the glass has no hydrogen or pores, so a deposited film may be denser or lighter. This composition may crystallise or unmix when it is really melted. In tests r²SCAN-D3 lowered the potential's resting cells by 20 to 75 meV/atom, so the potential's structures are approximate.", "check_against_measurements": "None of these values has been checked against measurements.", "atoms_in_the_cell": {"Ge": 29, "Se": 52}, "shows_crystalline_order": false, "formation_energy_ev_per_atom": -0.171, "r2scan_gap_ev": 0.651, "r2scan_gap_without_tail_states_ev": 1.651, "hse06_gap_ev": 1.028, "hse06_gap_without_tail_states_ev": 2.177, "relaxation": {"converged": true, "steps": 30, "energy_change_ev": -1.591, "largest_force_left_ev_per_angstrom": 0.051}, "structure_from_the_learned_potential": {"cubic_cell_side_angstrom": 13.56, "positions_angstrom": {"Ge": [[4.9, 10.182, 0.656], [6.525, 2.016, 5.612], [1.104, 3.862, 7.621], [10.959, 13.241, 4.299], [10.105, 6.775, 3.355], [6.454, 8.896, 11.035], [3.787, 1.867, 1.667], [4.265, 0.365, 11.754], [5.097, 3.415, 12.345], [11.288, 9.691, 4.285], [12.32, 10.575, 10.666], [10.253, 1.078, 0.938], [2.165, 5.979, 11.421], [2.34, 8.516, 0.28], [3.392, 3.644, 4.796], [7.131, 5.04, 9.747], [4.828, 6.849, 11.144], [1.757, 2.86, 12.297], [12.48, 6.374, 5.605], [12.169, 5.3, 9.492], [6.822, 5.518, 4.324], [5.441, 12.202, 3.927], [4.183, 10.332, 6.058], [13.351, 12.82, 6.103], [1.475, 11.578, 8.321], [0.33, 5.859, 13.315], [11.597, 3.861, 12.617], [9.626, 8.194, 9.634], [10.946, 12.213, 12.775]], "Se": [[5.179, 5.995, 8.868], [8.972, 12.692, 0.391], [9.471, 11.415, 4.293], [6.544, 9.67, 8.75], [7.128, 2.654, 9.606], [1.106, 5.916, 9.159], [13.226, 12.69, 3.736], [7.849, 0.5, 6.935], [1.688, 8.376, 11.572], [8.792, 9.855, 8.145], [10.068, 7.654, 5.594], [11.605, 6.259, 12.585], [11.971, 10.098, 12.979], [4.608, 7.787, 0.632], [10.693, 8.675, 2.107], [11.826, 5.182, 3.534], [4.356, 8.058, 5.322], [13.38, 3.609, 0.678], [0.849, 7.291, 1.613], [1.639, 0.158, 7.264], [2.081, 2.19, 3.477], [7.968, 3.928, 5.639], [2.606, 10.799, 0.861], [8.717, 8.511, 11.79], [6.059, 1.427, 13.157], [9.129, 5.97, 8.787], [1.967, 5.281, 5.779], [8.149, 5.879, 2.369], [6.295, 11.413, 6.002], [3.143, 11.693, 4.393], [2.334, 0.672, 13.44], [10.684, 12.278, 10.417], [10.144, 1.645, 3.233], [12.146, 4.313, 7.113], [6.656, 5.282, 12.186], [11.991, 8.574, 9.41], [5.726, 10.936, 12.119], [12.358, 0.335, 0.1], [0.925, 11.649, 10.613], [3.393, 4.11, 0.335], [8.965, 2.093, 8.266], [4.809, 4.838, 3.275], [12.272, 3.004, 10.534], [6.194, 0.891, 3.487], [13.335, 10.619, 6.975], [6.681, 7.617, 5.491], [6.48, 10.75, 2.329], [3.817, 2.626, 10.485], [3.466, 10.308, 8.331], [4.445, 2.517, 6.634], [9.499, 3.025, 13.333], [11.359, 0.413, 6.551]]}}, "structure_relaxed_by_dft": {"cubic_cell_side_angstrom": 13.56, "positions_angstrom": {"Ge": [[4.744, 10.54, 0.486], [6.237, 1.998, 6.097], [1.087, 3.834, 7.839], [10.812, 12.844, 3.676], [10.007, 6.223, 3.32], [6.149, 8.843, 10.964], [3.778, 2.28, 2.104], [4.806, 0.39, 12.639], [5.347, 3.473, 12.55], [11.106, 9.266, 3.537], [12.313, 10.714, 10.456], [10.179, 1.337, 0.765], [2.24, 6.139, 11.61], [2.536, 8.518, 0.537], [3.139, 3.741, 5.102], [7.256, 4.979, 9.676], [4.778, 6.638, 11.062], [1.989, 2.679, 12.472], [12.355, 6.274, 5.708], [12.199, 5.36, 9.514], [6.695, 5.405, 4.623], [5.496, 12.466, 3.88], [4.449, 10.418, 5.936], [13.066, 12.35, 5.727], [1.496, 11.526, 7.942], [0.534, 5.845, 13.484], [11.822, 3.973, 12.63], [9.465, 8.382, 9.749], [10.962, 12.605, 12.365]], "Se": [[5.078, 5.56, 8.892], [8.848, 13.386, 13.032], [9.648, 11.092, 2.698], [6.433, 8.854, 8.564], [8.083, 2.806, 10.277], [1.402, 5.965, 9.35], [13.188, 12.679, 3.397], [7.294, 0.418, 7.557], [1.92, 8.502, 11.822], [8.476, 9.965, 8.319], [9.861, 7.385, 5.379], [11.967, 6.356, 12.551], [11.867, 10.454, 12.773], [4.897, 8.197, 0.894], [10.106, 7.945, 1.733], [11.97, 4.968, 3.649], [4.312, 8.099, 5.448], [0.067, 3.606, 0.67], [1.171, 7.092, 1.841], [0.858, 0.113, 7.142], [1.841, 2.451, 3.628], [7.564, 3.975, 6.342], [2.431, 10.837, 0.952], [8.38, 8.595, 11.864], [6.427, 1.916, 0.317], [9.286, 6.093, 9.013], [1.824, 5.421, 6.066], [8.042, 4.963, 2.74], [6.661, 11.208, 5.516], [3.287, 11.872, 4.435], [2.592, 0.743, 0.386], [11.017, 12.644, 9.994], [9.985, 1.439, 3.097], [12.18, 4.189, 7.271], [6.744, 5.428, 12.112], [11.81, 8.655, 9.387], [5.333, 10.959, 11.756], [12.315, 0.55, 0.068], [1.045, 11.268, 10.263], [3.527, 4.366, 0.241], [8.986, 1.803, 8.4], [4.623, 4.873, 3.607], [12.149, 3.068, 10.508], [6.22, 1.179, 3.838], [0.295, 10.188, 6.406], [6.732, 7.704, 5.28], [6.177, 12.059, 1.607], [4.404, 2.219, 10.825], [3.765, 10.893, 8.173], [4.051, 2.4, 6.877], [9.771, 3.599, 0.162], [10.759, 12.743, 6.069]]}}, "run_times": ["a learned potential's quench at 0.5 K/ps in LAMMPS, 4 melts to a run, 4 runs (400 atoms): 4,431 to 4,591 s each on 4 vCPUs (Intel Xeon).", "a learned potential's quench of 6 small cells in LAMMPS (80 atoms): 160 s on 4 vCPUs (Intel Xeon).", "r²SCAN-D3 relaxation, 6 runs (80 to 81 atoms): 70 to 404 s each on 16 vCPUs (AMD EPYC).", "r²SCAN-D3 single point, 6 runs (80 to 81 atoms): 10 to 28 s each on 16 vCPUs (AMD EPYC, Intel Xeon).", "HSE06 single point, 6 runs (80 to 81 atoms): 31 to 98 s each on 16 vCPUs (AMD EPYC, Intel Xeon)."]}